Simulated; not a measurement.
{"property": "local vibrational modes of a defect", "host": "SiGe, ordered as zinc blende (the real alloy is random)", "formula": "SiGe", "defect": "Sb on a site of Si paired with an interstitial F", "symbol": "Sb_Si–F_i", "charge": "0", "space_group_of_the_host": "F-43m", "series": ["Local modes of an interstitial F paired with another defect, in SiGe, ordered as zinc blende (the real alloy is random)", "Local modes of Sb_Si–F_i in SiGe, ordered as zinc blende (the real alloy is random), by charge", "Local modes of Sb_Si–F_i(0) across hosts"], "method": "Every value is calculated by DFT, and not measured, in the plane-wave PAW program VASP 6.6.1, and is in the meta-GGA r²SCAN unless it's under another method's name. The cell has 64 sites, on the lattice of r²SCAN in our DFT code, with a shifted 2×2×2 k-mesh, a cutoff of 500 eV and the PAW files F_GW_new, Ge_d, Sb_GW and Si. Each run began with a rough one in PBEsol. The form and spin that it starts from were the lowest at this charge in HSE06, in a search of many sites, shapes and spins in our DFT code, on an earlier build, in which this charge is stable for some Fermi levels. That leaves out states whose carrier spreads into the host's bands. Such a search misses a lower form in about 4% of cases. r²SCAN relaxed that start, and moved the light atom (F#1) by ±0.02 Å along three axes. The other force constants began as the perfect supercell's in r²SCAN, with guessed springs for new bonds. Those that a local mode needs were then calculated, by further moves along it, until at least 95% of it lay along calculated moves. That analysis is by our own code. To compare methods, r²SCAN, the screened hybrid HSE06 and the GGAs PBEsol and RPBE were each set to relax the defect in a cell of 64 sites with one k-point, and to move it there along the highest of those modes, up to three (only the highest of a degenerate set), allowing for a small change in their shape. All keep that one lattice. Each method's own would change its values. There is no dispersion term, spin–orbit coupling, temperature or zero-point expansion of the lattice.", "lab_check": "For modes of heavier atoms, r²SCAN passed a check against 45 measured lines in semiconductors, with none in an oxide. It found no mode for one. Its harmonic values of the rest were 2.0% off on average and 9% at worst, and its changes between defects in one host were 8% off, with the right sign in 269 of the 270 that were over 3%. HSE06 was about 2% off, and PBEsol and RPBE 3 to 4% too low. Over both H and heavier atoms, 45 isotope shifts were 4.6% off. Most of the measured lines were read in abstracts, reviews and tables, and no mode in a gap of the host's bands was among them.", "known_error": "No larger cell was tried in this host. In silicon, a cell of this size with this k-mesh mostly gave wavenumbers up to 3% lower than one of 216 sites, and another structure for H beside Pt or Ag. Harder PAW files at 950 eV changed 115 defects' modes by 0.5% on average and 7% at most. Moving every atom changed three defects' by at most 0.2%. A mode near a band's edge can count as local in one cell and not in another, and one can be missed if it's weakly localised, above all in a gap, or if it lies mostly on a displaced neighbour. Under 1,000 cm⁻¹ HSE06's values, which come from its forces, are now and then rough. ", "definitions": "A local mode here lies outside the perfect crystal's phonon bands (over 1% above their top, or in a gap and 2.5% clear of them), and has at least 30% of its kinetic energy on the light atoms and their neighbours. The defect's other atoms may have modes of their own, which are given apart, and only where they were calculated and lie over 2% above the bands. The point group is that of the atoms within about 3 Å of the defect, to 0.05 Å. Modes that it makes degenerate are given as one, at their mean, since the cell's shape and its k-points can split them, and can lower the point group too. Wavenumbers are harmonic unless they're called anharmonic, and are for each element's commonest isotope. Whether a mode shows in infrared absorption or Raman scattering isn't calculated. A light atom's force constants and own wavenumbers are with every other atom held, along its three principal axes, and aren't lines of a spectrum. Its quartiles are those of the wavenumbers among which its kinetic energy along that axis is shared once all atoms move. Inside the host's bands these are rough, since they rest mostly on the perfect crystal's force constants, and are no sharp lines. A small v is a vacancy.", "notes": ["The perfect host's force constants were calculated with the PAW file Ge_d_GW in place of Ge_d."], "structure_in_r²SCAN": {"shape": "One Sb lies on a 4-fold site of Si, with 1 F at 2.57 Å and 4 Ge at 2.58 to 2.63 Å. One F lies between the sites, with 1 Si at 1.85 Å. Those two atoms are 2.57 Å apart.", "point_group": "Cs", "atoms_Å": {"F#1": "0.000 0.000 0.000", "Si#2": "1.024 -1.086 1.086", "Sb#3": "1.270 1.577 -1.577", "Ge#4": "-0.202 0.173 2.722", "Ge#5": "2.498 -2.514 2.514", "Ge#6": "-0.201 -2.723 -0.172", "Ge#7": "2.790 0.058 -0.058"}, "largest_force_left_eV/Å": 0.008}, "electrons_in_r²SCAN": {"net_spin_μB": 0, "least_gap_within_one_spin_at_the_k_point_eV": 1.3, "energies_of_other_net_spins_above_it_unrelaxed_with_64_sites_and_one_k_point_eV": {"2 μB": 1.28}}, "top_of_the_host's_phonon_bands_in_r²SCAN": "416 cm⁻¹, from the force constants of a perfect cell of 216 sites.", "local_modes": [{"r²SCAN_wavenumber_cm⁻¹": 427, "degeneracy": 1, "lies": "3% above the host's phonon bands", "motion": "It's mostly a motion of other atoms, with under a tenth of its kinetic energy on F#1.", "shares_of_its_kinetic_energy": {"Si#2": 0.47, "Ge#7": 0.08, "Ge#4": 0.03}, "moves_for_a_longest_of_1": {"F#1": "-0.09 -0.03 0.08", "Si#2": "0.82 0.19 -0.53", "Ge#4": "-0.10 0.03 0.11", "Ge#5": "-0.05 0.00 0.02", "Ge#6": "-0.09 -0.04 0.05", "Ge#7": "-0.21 -0.08 0.14"}, "isotopes_in_r²SCAN": [{"change": "³⁰Si in place of ²⁸Si at Si#2", "wavenumber_cm⁻¹": 422, "shift_cm⁻¹": -5.3}], "by_method_with_64_sites_and_one_k_point_cm⁻¹": {"r²SCAN": 430, "HSE06": 438, "PBEsol": 421, "RPBE": 427}, "methods'_range_as_%_of_their_mean": 3.9}, {"r²SCAN_wavenumber_cm⁻¹": 427, "degeneracy": 1, "lies": "3% above the host's phonon bands", "motion": "It's mostly a motion of other atoms, with under a tenth of its kinetic energy on F#1.", "shares_of_its_kinetic_energy": {"Si#2": 0.49, "Ge#6": 0.06, "Ge#4": 0.04, "Ge#7": 0.03}, "moves_for_a_longest_of_1": {"F#1": "0.02 0.11 0.08", "Si#2": "-0.20 -0.78 -0.59", "Ge#4": "-0.01 0.13 0.12", "Ge#5": "0.01 0.04 0.03", "Ge#6": "0.06 0.16 0.12", "Ge#7": "0.05 0.12 0.06"}, "isotopes_in_r²SCAN": [{"change": "³⁰Si in place of ²⁸Si at Si#2", "wavenumber_cm⁻¹": 421, "shift_cm⁻¹": -5.7}], "by_method_with_64_sites_and_one_k_point_cm⁻¹": {"r²SCAN": 430, "HSE06": 437, "PBEsol": 420, "RPBE": 425}, "methods'_range_as_%_of_their_mean": 4.1}, {"r²SCAN_wavenumber_cm⁻¹": 274, "degeneracy": 1, "lies": "in the gap between the host's phonon bands, from 244 to 345 cm⁻¹", "shares_of_its_kinetic_energy": {"F#1": 0.61, "Si#2": 0.12, "Ge#5": 0.05, "Sb#3": 0.04, "Ge#7": 0.03, "Ge#4": 0.02, "Ge#6": 0.02}, "moves_for_a_longest_of_1": {"F#1": "0.44 0.64 -0.63", "Si#2": "-0.18 0.22 -0.22", "Sb#3": "-0.05 -0.06 0.06", "Ge#4": "0.04 0.01 0.09", "Ge#5": "0.10 -0.08 0.08", "Ge#6": "0.04 -0.09 0.00", "Ge#7": "-0.10 -0.03 0.03"}, "changes_of_bonds_with_those_moves": {"F#1–Si#2": 0.14}, "direction_of_F#1's_move": "9° from a ⟨111⟩ direction", "isotopes_in_r²SCAN": [{"change": "³⁰Si in place of ²⁸Si at Si#2", "wavenumber_cm⁻¹": 273, "shift_cm⁻¹": -1.0}], "by_method_with_64_sites_and_one_k_point_cm⁻¹": {"r²SCAN": 276, "HSE06": 280, "PBEsol": 268, "RPBE": 270}, "methods'_range_as_%_of_their_mean": 4.2}, {"r²SCAN_wavenumber_cm⁻¹": 263, "degeneracy": 1, "lies": "in the gap between the host's phonon bands, from 244 to 345 cm⁻¹", "shares_of_its_kinetic_energy": {"F#1": 0.5, "Si#2": 0.16, "Ge#5": 0.1, "Ge#7": 0.09}, "moves_for_a_longest_of_1": {"F#1": "-0.98 0.13 -0.15", "Si#2": "-0.24 0.29 -0.29", "Sb#3": "-0.03 0.04 -0.04", "Ge#4": "0.01 -0.07 0.00", "Ge#5": "0.11 -0.14 0.14", "Ge#6": "0.01 0.01 0.07", "Ge#7": "0.19 -0.07 0.06"}, "changes_of_bonds_with_those_moves": {"F#1–Si#2": 0.24}, "direction_of_F#1's_move": "11° from a ⟨100⟩ direction"}, {"r²SCAN_wavenumber_cm⁻¹": 257, "degeneracy": 1, "lies": "in the gap between the host's phonon bands, from 244 to 345 cm⁻¹", "shares_of_its_kinetic_energy": {"F#1": 0.57, "Ge#4": 0.07, "Ge#6": 0.07}, "moves_for_a_longest_of_1": {"F#1": "-0.01 0.71 0.71", "Ge#4": "0.05 0.02 -0.17", "Ge#6": "-0.05 -0.17 0.02", "Ge#7": "0.00 0.06 0.06"}, "direction_of_F#1's_move": "0° from a ⟨110⟩ direction"}], "light_atoms_in_r²SCAN": [{"atom": "F#1", "neighbours_Å": {"Si#2": 1.845}, "principal_axes": [{"axis": "-0.40 0.65 -0.65", "force_constant_eV/Å²": 6.36, "own_wavenumber_cm⁻¹": 302, "quartiles_cm⁻¹": [260, 270, 340]}, {"axis": "0.91 0.29 -0.28", "force_constant_eV/Å²": 4.52, "own_wavenumber_cm⁻¹": 254, "quartiles_cm⁻¹": [240, 260, 270]}, {"axis": "0.00 0.71 0.71", "force_constant_eV/Å²": 3.93, "own_wavenumber_cm⁻¹": 237, "quartiles_cm⁻¹": [230, 260, 260]}]}], "bonds_by_method_with_64_sites_and_one_k_point_Å": {"F#1–Si#2": {"r²SCAN": 1.813, "HSE06": 1.815, "PBEsol": 1.84, "RPBE": 1.873}}, "host_crystal": {"primitive_cell_Å": ["2.7734 -2.7734 0.0000", "-2.7734 0.0000 -2.7734", "2.7734 2.7734 0.0000"], "supercell_matrices": {"64 sites": [[2, 4, 2], [2, 0, 2], [2, 0, -2]]}}, "run_times": ["r²SCAN relaxation, force constants and local modes, in VASP, in the small cell, on a 2×2×2 k-mesh (65 atoms): 12,025 s on 32 vCPUs (AMD EPYC).", "r²SCAN relaxation and displacements, in VASP, in the small cell (65 atoms): 1,076 s on 16 vCPUs (Intel Xeon).", "HSE06 relaxation and displacements, in VASP, in the small cell (65 atoms): 2,454 s on 32 vCPUs (Intel Xeon).", "PBEsol relaxation and displacements, in VASP, in the small cell (65 atoms): 477 s on 16 vCPUs (AMD EPYC).", "RPBE relaxation and displacements, in VASP, in the small cell (65 atoms): 483 s on 16 vCPUs (Intel Xeon).", "r²SCAN single point at another spin, in VASP, in the small cell (65 atoms): 171 s on 16 vCPUs (AMD EPYC)."]}